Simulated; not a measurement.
{"formula": "Ta12WO33", "space_group": "C2", "property": "elastic stiffness", "method": {"name": "r²SCAN, from the stresses under strains of about 1% with the atoms relaxed, at 0 K", "program": "dft", "known_error": "In our tests of r²SCAN on semiconductors and insulators without moments, the bulk modulus was typically 6% from the measured one (167 crystals), and the shear modulus 4%, mostly too high (57)."}, "notes": ["The constants are the independent ones, in Voigt's notation, with x along a and y in the plane of a and b.", "The first three moduli are a polycrystal's, as Hill's means of Reuss's and Voigt's bounds, and they give the sound speeds and the Debye temperature. The hydrostatic bulk modulus is a single crystal's, in the limit of zero pressure. The minimum conductivity is Cahill's estimate of what vibrations alone would carry in the same solid fully disordered, at high temperature, and isn't the crystal's.", "An elastically stable crystal can still have unstable vibrations.", "The values leave out spin–orbit coupling.", "The remaining notes are on the crystal's structure and ground state.", "The gap in r²SCAN is typically 20 to 30% too narrow, by our tests."], "values": {"bulk_modulus_GPa": 190, "shear_modulus_GPa": 79.6, "young_modulus_GPa": 209, "poisson_ratio": 0.32, "elastically_stable": true, "elastic_constants_GPa": {"C11": 334, "C12": 130, "C13": 89.9, "C22": 365, "C23": 115, "C33": 344, "C44": 55.6, "C55": 99.2, "C66": 52.4, "C15": -54.6, "C25": -3.6, "C35": 60.5, "C46": 2.2}, "density_g_per_cm3": 7.53, "hydrostatic_bulk_modulus_GPa": 189, "bulk_modulus_bounds_GPa": [189, 190], "shear_modulus_bounds_GPa": [70.5, 88.7], "universal_anisotropy_index": 1.3, "bulk_over_shear_modulus": 2.38, "young_moduli_along_x_y_z_GPa": [234, 295, 244], "linear_compressibilities_along_x_y_z_per_TPa": [1.89, 1.46, 1.94], "longitudinal_sound_speed_km_per_s": 6.27, "transverse_sound_speed_km_per_s": 3.25, "mean_sound_speed_km_per_s": 3.64, "debye_temperature_K": 451, "minimum_lattice_thermal_conductivity_W_per_m_K": 1.2}, "structure": {"cell": {"a": 22.39, "b": 3.821, "c": 17.808, "beta": 123.43}, "sites": [["Ta", "4c", 0.0348, -0.001, 0.2861], ["Ta", "4c", 0.0831, 0.0014, 0.6192], ["Ta", "4c", 0.1306, 0.4962, 0.2325], ["Ta", "4c", 0.1339, 0.0076, 0.9549], ["Ta", "4c", 0.2015, 1, 0.5261], ["Ta", "4c", 0.2473, 0.5043, 0.1374], ["W", "2a", 0, 0.7537, 0], ["O", "2b", 0, 0.0017, 0.5], ["O", "4c", 0.0242, 1, 0.6737], ["O", "4c", 0.0341, 0.4984, 0.0986], ["O", "4c", 0.0492, 0.0017, 0.8442], ["O", "4c", 0.0504, 0.4991, 0.2696], ["O", "4c", 0.0721, 0.0049, 0.0132], ["O", "4c", 0.0899, 0.5013, 0.631], ["O", "4c", 0.1058, 0.9982, 0.2309], ["O", "4c", 0.1224, -0.0005, 0.4029], ["O", "4c", 0.1473, 1.0006, 0.5739], ["O", "4c", 0.1493, 0.5053, 0.9905], ["O", "4c", 0.1751, 0.0027, 0.7498], ["O", "4c", 0.1788, 0.5026, 0.1752], ["O", "4c", 0.197, 0.0043, 0.9183], ["O", "4c", 0.2075, 0.4991, 0.3493], ["O", "4c", 0.2218, 0.4998, 0.5188], ["O", "4c", 0.2233, 0.0045, 0.1014]], "relaxed_in": "r²SCAN", "starting_structure": "a guess, made by putting other elements into another crystal's structure, and relaxing or resizing it with learned potentials"}, "ground_state": {"method": "r²SCAN", "program": "dft", "energy_above_hull_meV_per_atom": 0, "magnetic_order": "none"}, "run_times": {"this_property": ["r²SCAN relaxation in a fixed cell for the elastic constants, 9 runs (46 atoms, 48 k-points): from 62 s (3 steps) to 4.2 min (9 steps) on 16 vCPUs (AMD EPYC), summing to 25 min."]}}